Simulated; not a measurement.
{"formula": "Hf10CuSb5", "space_group": "I422", "property": "plasma frequency and Fermi velocity", "method": {"name": "r²SCAN", "program": "The DFT code and BoltzTraP2 26.3.1", "known_error": "In our tests on 28 metals, its plasma frequencies missed the measured ones by 13% in the median and were mostly too high, most of all in the magnets Fe and FeSn, at 1.7 and 2.6 times the measured."}, "notes": ["BoltzTraP2 interpolated the bands from 430 irreducible k-points. The sums over the Fermi surface are at 300 K, without spin–orbit coupling. The plasma frequency is Drude's, unscreened. All electrons are taken to have one mean free path λ, which isn't calculated. Correlations that make electrons heavier are left out."], "values": {"plasma_frequency_eV": 2.48, "rms_fermi_velocity_1e5_m_per_s": 3.22, "resistivity_times_mean_free_path_1e-16_ohm_m2": 28.1, "lowest_plasma_frequency_eV": 1.74, "highest_plasma_frequency_eV": 3.52, "resistivity_times_mean_free_path_along_best_axis_1e-16_ohm_m2": 15.1, "resistivity_times_mean_free_path_along_worst_axis_1e-16_ohm_m2": 49.6}, "structure": {"cell": {"a": 10.97, "c": 5.535}, "sites": [["Hf", "4c", 0, 0.5, 0], ["Hf", "16k", 0.0756, 0.2176, 0.2426], ["Cu", "2a", 0, 0, 0], ["Sb", "2b", 0, 0, 0.5], ["Sb", "8j", 0.1643, 0.6643, 0.25]], "relaxed_in": "r²SCAN", "starting_structure": "a guess, made by putting other elements into another crystal's structure, and relaxing or resizing it with learned potentials"}, "ground_state": {"method": "r²SCAN", "program": "dft", "energy_above_hull_meV_per_atom": 0, "magnetic_order": "none"}, "notes_on_the_results": {"notes": ["The plasma frequency is 1.74 eV in the ab plane and 3.52 along c, with a root mean square of 2.48. On their own k-mesh, these sums have 0.47 states per eV and atom at the Fermi level.", "The resistivity times λ is 49.6 × 10⁻¹⁶ Ω m² in the ab plane and 15.1 along c, with a harmonic mean of 28.1."]}, "run_times": {"this_property": ["r²SCAN single point with band energies, 7 runs (16 atoms, 160 k-points): from 30 s (bands at 78 k-points) to 2.9 min (bands at 320 k-points) on 16 vCPUs (Intel Xeon), summing to 12 min.", "BoltzTraP2, band interpolation and Boltzmann transport, 4 runs (16 atoms): from 3 s (8 bands, 42 irreducible k-points) to 4 s (10 bands, 430 irreducible k-points) on 4 vCPUs (AMD EPYC), summing to 13 s.", "Together these used 3.3 vCPU-hours."]}}